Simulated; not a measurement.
{"series": "Clusters of 6 atoms on TiN(111), with a full layer of F in the places of the next N", "what_changes": "the metal", "about": "These values are gathered from the members' own records, and the series may have further members that aren't given here. A pair of members is compared in the methods that have both. The methods disagree on it if two put it in opposite orders, each by more than any stated margin, and it's otherwise too close to tell if one is within that margin. Signs are counted likewise. A percentage is null where the mean size is within the margin. Agreement between methods doesn't show that they're right.", "quantities": [{"quantity": "heaped less flat, for the whole cluster (positive if flat is lower), in eV", "methods_and_checks": ["Slab DFT in our DFT code, on the lowest flat and heaped clusters that a search with learned potentials and DFT found. Each semilocal method relaxed those, and any hybrid's or VASP's values are single points. A positive binding is a gain. One that breaks or much stretches a bond of the slab counts as reacted, and is used only where no other was found, or where most clusters react. A cluster is heaped if an atom sits on top of others, or stands over 1.2 Å above one and clearly further from the slab, so an upright one counts. Any other is called flat, and can be tilted, puckered or even three-dimensional. Either may be a saddle. This method missed our own marks against measurements. In r²SCAN+rVV10, dimers' binding on metals had a median error of 47% (0.09 eV; always guessing the measured median gives 34%), too strong in 6 of 14, with the right sign in 10 of 11 changes over 0.1 eV. Lone atoms' binding, nearly all on metals, had a median error of 26% (0.53 eV; always guessing the measured median gives 15%), too strong in 21 of 26, with the right sign in 48 of 62 changes over 0.1 eV. Whether the flat cluster of six is the lower gave the observed wetting in 50 of 59 pairs, and wrongly said 'wets' in 9 and 'does not wet' in 0, while guessing that metals alone are wetted gets 50. No nitride, silica or passivated face was among these. The search can miss a form's lowest cluster, and the slab, its mesh or a sheet's cell can be too small. A search of twice the effort from another seed, on 25 random pairs whose surface mostly stays intact, ended over 0.1 eV lower for 8 of 129 structures and as much higher for 1 (by at most 1.2 eV, or 11% of that one's binding against free atoms). It found 6 forms that the first hadn't, and missed 3. With a denser mesh (and a metal one layer thicker) or a wider sheet, the binding per atom of 12 clusters of four against free atoms moved by at most 0.09 eV (2%). Heaped less flat moved by at most 0.11 eV (10% of its mean size), but for one case whose new search missed the lowest heap, by 2.0 eV."], "members": [{"member": "Ag", "note": "Its own record lists doubts.", "r²SCAN+rVV10": 0.13, "RPBE": 0.28, "PBEsol": 0.15}, {"member": "Al", "note": "A reacted structure lies 3.5 eV lower in r²SCAN+rVV10. Its own record lists doubts.", "r²SCAN+rVV10": -0.75, "PBEsol": -0.92}, {"member": "Au", "note": "Its own record lists doubts.", "r²SCAN+rVV10": 0.3, "RPBE": 0.04, "PBEsol": 0.0}, {"member": "Cu", "note": "Its own record lists doubts.", "r²SCAN+rVV10": -0.13, "RPBE": 0.33, "PBEsol": -0.19}, {"member": "Mn", "note": "A reacted structure lies 1.0 eV lower in r²SCAN+rVV10. Its own record lists doubts.", "r²SCAN+rVV10": -1.15}, {"member": "Ni", "note": "Its flat form's atoms differ in height by 1.2 Å, so that form isn't a level layer. A reacted structure lies 1.2 eV lower in r²SCAN+rVV10. Its own record lists doubts.", "r²SCAN+rVV10": -1.07, "RPBE": -0.85}, {"member": "Sb", "note": "Its own record lists doubts.", "r²SCAN+rVV10": -1.58, "RPBE": -1.46, "PBEsol": -1.79}, {"member": "Zn", "note": "Its own record lists doubts.", "r²SCAN+rVV10": -0.2, "RPBE": -0.3, "PBEsol": -0.36}], "agreement": {"margin": 0.05, "all methods": {"on_each_member's_sign": {"agree": 5, "disagree": 1, "too_close_to_tell": 1}, "on_each_pair's_order": {"agree": 17, "disagree": 2, "too_close_to_tell": 1}}, "RPBE against r²SCAN+rVV10": {"on_each_member's_sign": {"agree": 4, "disagree": 1, "too_close_to_tell": 1}, "on_each_pair's_order": {"agree": 12, "disagree": 2, "too_close_to_tell": 1}, "mean_difference": 0.0983, "mean_absolute_difference_as_percent_of_the_mean_size": 38.4, "mean_absolute_difference_in_changes_between_members_as_percent_of_their_mean_size": 35.1}, "PBEsol against r²SCAN+rVV10": {"on_each_member's_sign": {"agree": 5, "disagree": 0, "too_close_to_tell": 1}, "on_each_pair's_order": {"agree": 14, "disagree": 1}, "mean_difference": -0.147, "mean_absolute_difference_as_percent_of_the_mean_size": 29.8, "mean_absolute_difference_in_changes_between_members_as_percent_of_their_mean_size": 17.0}}}, {"quantity": "binding per atom, against lone adatoms, in eV", "methods_and_checks": ["Slab DFT in our DFT code, on the lowest flat and heaped clusters that a search with learned potentials and DFT found. Each semilocal method relaxed those, and any hybrid's or VASP's values are single points. A positive binding is a gain. One that breaks or much stretches a bond of the slab counts as reacted, and is used only where no other was found, or where most clusters react. A cluster is heaped if an atom sits on top of others, or stands over 1.2 Å above one and clearly further from the slab, so an upright one counts. Any other is called flat, and can be tilted, puckered or even three-dimensional. Either may be a saddle. This method missed our own marks against measurements. In r²SCAN+rVV10, dimers' binding on metals had a median error of 47% (0.09 eV; always guessing the measured median gives 34%), too strong in 6 of 14, with the right sign in 10 of 11 changes over 0.1 eV. Lone atoms' binding, nearly all on metals, had a median error of 26% (0.53 eV; always guessing the measured median gives 15%), too strong in 21 of 26, with the right sign in 48 of 62 changes over 0.1 eV. Whether the flat cluster of six is the lower gave the observed wetting in 50 of 59 pairs, and wrongly said 'wets' in 9 and 'does not wet' in 0, while guessing that metals alone are wetted gets 50. No nitride, silica or passivated face was among these. The search can miss a form's lowest cluster, and the slab, its mesh or a sheet's cell can be too small. A search of twice the effort from another seed, on 25 random pairs whose surface mostly stays intact, ended over 0.1 eV lower for 8 of 129 structures and as much higher for 1 (by at most 1.2 eV, or 11% of that one's binding against free atoms). It found 6 forms that the first hadn't, and missed 3. With a denser mesh (and a metal one layer thicker) or a wider sheet, the binding per atom of 12 clusters of four against free atoms moved by at most 0.09 eV (2%). Heaped less flat moved by at most 0.11 eV (10% of its mean size), but for one case whose new search missed the lowest heap, by 2.0 eV."], "members": [{"member": "Ag", "note": "Its own record lists doubts.", "r²SCAN+rVV10": 1.52, "RPBE": 1.21, "PBEsol": 1.63}, {"member": "Al", "note": "A reacted structure lies 3.5 eV lower in r²SCAN+rVV10. Its own record lists doubts.", "r²SCAN+rVV10": 1.08, "RPBE": 0.87, "PBEsol": 0.97}, {"member": "Au", "note": "Its own record lists doubts.", "r²SCAN+rVV10": 1.8, "RPBE": 1.61, "PBEsol": 1.91}, {"member": "Co", "note": "A reacted structure lies 1.0 eV lower in r²SCAN+rVV10. Its own record lists doubts.", "r²SCAN+rVV10": 1.62, "RPBE": 1.65}, {"member": "Cu", "note": "Its own record lists doubts.", "r²SCAN+rVV10": 2.01, "RPBE": 1.7, "PBEsol": 2.03}, {"member": "Fe", "note": "A reacted structure lies 1.6 eV lower in r²SCAN+rVV10. Its own record lists doubts.", "r²SCAN+rVV10": 1.93, "RPBE": 2.03}, {"member": "Mn", "note": "A reacted structure lies 1.0 eV lower in r²SCAN+rVV10. Its own record lists doubts.", "r²SCAN+rVV10": 1.41, "PBEsol": 1.87}, {"member": "Mo", "note": "A reacted structure lies 2.8 eV lower in r²SCAN+rVV10. Its own record lists doubts.", "r²SCAN+rVV10": 2.67, "RPBE": 2.99, "PBEsol": 3.93}, {"member": "Ni", "note": "Its flat form's atoms differ in height by 1.2 Å, so that form isn't a level layer. A reacted structure lies 1.2 eV lower in r²SCAN+rVV10. Its own record lists doubts.", "r²SCAN+rVV10": 1.37, "RPBE": 1.44}, {"member": "Pd", "note": "Its own record lists doubts.", "r²SCAN+rVV10": 1.24, "PBEsol": 1.33}, {"member": "Sb", "note": "Its own record lists doubts.", "r²SCAN+rVV10": 2.18, "RPBE": 2.05, "PBEsol": 2.57}, {"member": "W", "note": "A reacted structure lies 6.3 eV lower in r²SCAN+rVV10. Its own record lists doubts.", "r²SCAN+rVV10": 4.34, "RPBE": 4.37}, {"member": "Zn", "note": "Its own record lists doubts.", "r²SCAN+rVV10": 0.35, "RPBE": 0.09, "PBEsol": 0.38}], "agreement": {"margin": 0.04, "RPBE against r²SCAN+rVV10": {"on_each_member's_sign": {"agree": 11, "disagree": 0}, "on_each_pair's_order": {"agree": 51, "disagree": 2, "too_close_to_tell": 2}, "mean_difference": -0.0782, "mean_absolute_difference_as_percent_of_the_mean_size": 9.4, "mean_absolute_difference_in_changes_between_members_as_percent_of_their_mean_size": 21.6}, "PBEsol against r²SCAN+rVV10": {"on_each_member's_sign": {"agree": 9, "disagree": 0}, "on_each_pair's_order": {"agree": 34, "disagree": 1, "too_close_to_tell": 1}, "mean_difference": 0.262, "mean_absolute_difference_as_percent_of_the_mean_size": 18.1, "mean_absolute_difference_in_changes_between_members_as_percent_of_their_mean_size": 52.0}}}, {"quantity": "energy per atom over the bulk metal, in eV", "methods_and_checks": ["Slab DFT in our DFT code, on the lowest flat and heaped clusters that a search with learned potentials and DFT found. Each semilocal method relaxed those, and any hybrid's or VASP's values are single points. A positive binding is a gain. One that breaks or much stretches a bond of the slab counts as reacted, and is used only where no other was found, or where most clusters react. A cluster is heaped if an atom sits on top of others, or stands over 1.2 Å above one and clearly further from the slab, so an upright one counts. Any other is called flat, and can be tilted, puckered or even three-dimensional. Either may be a saddle. This method missed our own marks against measurements. In r²SCAN+rVV10, dimers' binding on metals had a median error of 47% (0.09 eV; always guessing the measured median gives 34%), too strong in 6 of 14, with the right sign in 10 of 11 changes over 0.1 eV. Lone atoms' binding, nearly all on metals, had a median error of 26% (0.53 eV; always guessing the measured median gives 15%), too strong in 21 of 26, with the right sign in 48 of 62 changes over 0.1 eV. Whether the flat cluster of six is the lower gave the observed wetting in 50 of 59 pairs, and wrongly said 'wets' in 9 and 'does not wet' in 0, while guessing that metals alone are wetted gets 50. No nitride, silica or passivated face was among these. The search can miss a form's lowest cluster, and the slab, its mesh or a sheet's cell can be too small. A search of twice the effort from another seed, on 25 random pairs whose surface mostly stays intact, ended over 0.1 eV lower for 8 of 129 structures and as much higher for 1 (by at most 1.2 eV, or 11% of that one's binding against free atoms). It found 6 forms that the first hadn't, and missed 3. With a denser mesh (and a metal one layer thicker) or a wider sheet, the binding per atom of 12 clusters of four against free atoms moved by at most 0.09 eV (2%). Heaped less flat moved by at most 0.11 eV (10% of its mean size), but for one case whose new search missed the lowest heap, by 2.0 eV."], "members": [{"member": "Ag", "note": "Its own record lists doubts.", "r²SCAN+rVV10": 1.43, "RPBE": 0.79, "PBEsol": 1.42}, {"member": "Al", "note": "A reacted structure lies 3.5 eV lower in r²SCAN+rVV10. Its own record lists doubts.", "r²SCAN+rVV10": 1.58, "RPBE": 1.29, "PBEsol": 1.59}, {"member": "Au", "note": "Its own record lists doubts.", "r²SCAN+rVV10": 1.5, "RPBE": 0.78, "PBEsol": 1.5}, {"member": "Co", "note": "A reacted structure lies 1.0 eV lower in r²SCAN+rVV10. Its own record lists doubts.", "r²SCAN+rVV10": 2.33, "RPBE": 1.95}, {"member": "Cu", "note": "Its own record lists doubts.", "r²SCAN+rVV10": 1.92, "RPBE": 1.34, "PBEsol": 1.89}, {"member": "Fe", "note": "A reacted structure lies 1.6 eV lower in r²SCAN+rVV10. Its own record lists doubts.", "r²SCAN+rVV10": 2.31, "RPBE": 1.93}, {"member": "Mo", "note": "A reacted structure lies 2.8 eV lower in r²SCAN+rVV10. Its own record lists doubts.", "r²SCAN+rVV10": 3.12, "RPBE": 2.65, "PBEsol": 3.13}, {"member": "Ni", "note": "Its flat form's atoms differ in height by 1.2 Å, so that form isn't a level layer. A reacted structure lies 1.2 eV lower in r²SCAN+rVV10. Its own record lists doubts.", "r²SCAN+rVV10": 2.26, "RPBE": 1.87}, {"member": "Pd", "note": "Its own record lists doubts.", "r²SCAN+rVV10": 2.1, "RPBE": 1.45, "PBEsol": 2.13}, {"member": "W", "note": "A reacted structure lies 6.3 eV lower in r²SCAN+rVV10. Its own record lists doubts.", "r²SCAN+rVV10": 3.79, "RPBE": 3.26}, {"member": "Zn", "note": "Its own record lists doubts.", "r²SCAN+rVV10": 1.22, "RPBE": 0.63, "PBEsol": 1.18}], "agreement": {"margin": 0.04, "RPBE against r²SCAN+rVV10": {"on_each_member's_sign": {"agree": 11, "disagree": 0}, "on_each_pair's_order": {"agree": 53, "disagree": 0, "too_close_to_tell": 2}, "mean_difference": -0.511, "mean_absolute_difference_as_percent_of_the_mean_size": 23.9, "mean_absolute_difference_in_changes_between_members_as_percent_of_their_mean_size": 18.9}, "PBEsol against r²SCAN+rVV10": {"on_each_member's_sign": {"agree": 7, "disagree": 0}, "on_each_pair's_order": {"agree": 21, "disagree": 0}, "mean_difference": -0.00429, "mean_absolute_difference_as_percent_of_the_mean_size": 1.0, "mean_absolute_difference_in_changes_between_members_as_percent_of_their_mean_size": 4.2}}}]}